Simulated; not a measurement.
{"material": "C2/c Y₂GeO₅(20-1) on P6₃/mmc MoSe₂(0001)", "family": "junctions of semiconductors and insulators", "design": {"substrate": "MoSe2", "film": "Y2GeO5", "fit": 1}, "method": "One abrupt interface between two stoichiometric slabs in vacuum, at 0 K, with the film strained to the substrate. Indices are on the axes of each space group's standard setting. Each crystal was relaxed beforehand in r²SCAN+rVV10 in VASP. The learned potential PET-MAD ranked its faces and endings, and with D3 chose the arrangement, and but for magnetic metals and some other magnets set the film's thinning and inner displacements and each slab's far face, which DFT holds as they are. r²SCAN+rVV10 in our DFT code (PAW, 480 eV, dipole correction) relaxed up to 6 Å on each side of the interface, and the same atoms of each slab alone, for up to three pairs of endings. The values are those of the pair with the highest work of separation less the cost of its two cuts, which is the potential's less what the bare slabs gain in DFT. Band edges are those of the unstrained bulk crystals in HSE06, plus any spin–orbit shift from r²SCAN in VASP, lined up by the atoms' potentials in each slab's middle, and followed to the interface along any field there.", "check_against_measurements": {"summary": "The valence offsets were compared with published measurements on 103 pairs, whatever face was measured, and the conduction offsets on 40, many of them derived from measured gaps. They were 0.91 and 0.93 eV off (root mean square). Half of the valence offsets were within 0.38 eV, but 19 missed by over 1 eV, and the worst by 3.9 eV. Sorted afterwards, those with a face that is said to be made neutral by a partly filled plane, or with a warning of a field, did no better than predicting no change, and those with a gap of over 6 eV were about 1.2 eV off. The work and the dipole are unchecked. About a fifth of the library was added after this comparison: most of its magnets, ordered alloys and semimetals, every crystal of over 24 atoms, and those with Pr, Nd or a noble gas.", "properties": {"valence offset": {"bar": "missed, with a mean error in a change of 0.92 eV, against a bar of 0.35 and 1.76 for predicting no change", "least_change_taken_as_resolved": "0.95 eV"}, "conduction offset": {"bar": "missed, with a mean error in a change of 0.70 eV, against a bar of 0.35 and 1.42 for predicting no change", "least_change_taken_as_resolved": "0.95 eV"}}}, "known_limit": "Our DFT code often warns that a k-mesh, which is shifted off Γ, lacks the crystal's symmetry. For 107 bulk crystals with that warning, the HSE06 gaps were within 0.1 eV of VASP's. Its effect on the slabs is untested.", "warnings": ["Only those faces of Y₂GeO₅ that have small cells were tried, so it may have one of lower energy.", "Nothing tests how far the two crystals would react in time, or whether this interface could be grown. Other faces, endings or oxygen contents can give very different values."], "caution": "Some of these results are doubtful; see the notes after them.", "substrate": {"formula": "MoSe2", "space_group": "P6_3/mmc", "lattice_lengths_A": [3.31, 3.31, 13.126], "face": "(0001)", "cells_in_the_ending": 1, "outer_planes_before_relaxing": "Se, Mo at 1.7 Å", "on_the_relaxed_bare_face": "each element's outermost atom lies at a depth of 0.0 Å for Se and 1.7 Å for Mo", "hse06_gap_eV": 1.4, "r2scan_rvv10_gap_without_spin_orbit_coupling_eV": 1.0, "spin_orbit_coupling_included": true, "bare_ionisation_energy_eV": 5.4, "bare_electron_affinity_eV": 4.0}, "film": {"formula": "Y2GeO5", "space_group": "C2/c", "lattice_lengths_A": [14.874, 6.804, 10.409], "face": "(20-1)", "cells_in_the_ending": 1, "outer_planes_before_relaxing": "O, YO at 1.2 Å, YGeO at 1.5 Å, O₂ at 1.8 Å", "on_the_relaxed_bare_face": "each element's outermost atom lies at a depth of 0.0 Å for O, 1.1 Å for Y and 1.3 Å for Ge", "note": "The lattice lengths are the unstrained crystal's, and the bare levels the strained film's.", "hse06_gap_eV": 5.86, "r2scan_rvv10_gap_without_spin_orbit_coupling_eV": 4.73, "spin_orbit_coupling_included": true, "bare_ionisation_energy_eV": 7.38, "bare_electron_affinity_eV": 1.52}, "fit": "2 cells of Y₂GeO₅(20-1) on 12 of MoSe₂(0001), with [010] along [11-20], in 113.9 Å² and 304 atoms; the film is strained by −2.7% and −4.9% in the plane and +2.6% along its normal", "values": {"valence_offset_eV": -1.88, "conduction_offset_eV": 2.58, "work_of_separation_J_per_m2": 0.37, "shortest_distance_across_A": 2.7, "interface_dipole_eV": 0.1, "alignment": "straddling (type I), with the lower conduction edge in MoSe₂ and the higher valence edge in MoSe₂"}, "standard_errors": {}, "definitions": {"valence_offset_eV": "The film's valence edge less the substrate's.", "conduction_offset_eV": "The film's conduction edge less the substrate's.", "work_of_separation_J_per_m2": "The energy to part the interface into two relaxed slabs, with the film still strained.", "shortest_distance_across_A": "The shortest distance between an atom of the substrate and one of the film.", "interface_dipole_eV": "How far joining raises the film's levels against the substrate's, from where a common vacuum level puts them."}, "search": ["the learned potential PET-MAD, with D3's dispersion, relaxed 32 placings, and has a work of separation of 0.46 J/m² for this one", "MoSe₂ ends, before relaxing and in one cell of its face, in Se, Mo at 1.7 Å", "Y₂GeO₅ ends, before relaxing and in one cell of its face, in O, YO at 1.2 Å, YGeO at 1.5 Å, O₂ at 1.8 Å"], "other_endings": [], "bonding": "shortest distance across 2.70 Å (O–Se, the film's atom first); contacts within 1.17 times their covalent radii and 0.7 Å of both atoms' shortest: Y–Se 4.4 per nm² at 3.19–3.57 Å", "structure": {"cell_A": [[-6.62, 0.0, 0.0], [0.0, -17.199, 0.0], [0.0, 0.0, 57.6]], "symbols": "Se Mo Se Se Mo Se Se Mo Se Se Mo Se Se Mo Se Se Mo Se Se Mo Se Se Mo Se Se Mo Se Se Mo Se Se Mo Se Se Mo Se Se Mo Se Se Mo Se Se Mo Se Se Mo Se Se Mo Se Se Mo Se Se Mo Se Se Mo Se Se Mo Se Se Mo Se Se Mo Se Se Mo Se Se Mo Se Se Mo Se Se Mo Se Se Mo Se Se Mo Se Se Mo Se Se Mo Se Se Mo Se Se Mo Se Se Mo Se Se Mo Se Se Mo Se Se Mo Se Se Mo Se Se Mo Se Se Mo Se Se Mo Se Se Mo Se Se Mo Se Se Mo Se Se Mo Se Se Mo Se Se Mo Se Se Mo Se O O Y O Y Ge O O O O Ge Y O Y O O O O Y O Y Ge O O O O Ge Y O Y O O O O Y O Y Ge O O O O Ge Y O Y O O O O Y O Y Ge O O O O Ge Y O Y O O O O Y O Y Ge O O O O Ge Y O Y O O O O Y O Y Ge O O O O Ge Y O Y O O O O Y O Y Ge O O O O Ge Y O Y O O O O Y O Y Ge O O O O Ge Y O Y O O O O Y O Y Ge O O O O Ge Y O Y O O O O Y O Y Ge O O O O Ge Y O Y O O", "substrate_atoms": 144, "positions_from_the_learned_potential_A": [[-3.31, -13.38, 7.0], [-4.96, -12.42, 8.66], [-3.31, -13.38, 10.31], [-4.96, -12.42, 13.59], [-3.31, -13.38, 15.25], [-4.96, -12.42, 16.91], [-3.31, -13.38, 20.15], [-4.96, -12.42, 21.81], [-3.31, -13.38, 23.47], [-4.95, -12.44, 26.76], [-3.28, -13.38, 28.4], [-4.92, -12.4, 30.04], [-6.62, -13.38, 7.0], [-1.65, -12.42, 8.66], [-6.62, -13.38, 10.31], [-1.66, -12.42, 13.59], [-0.0, -13.38, 15.25], [-1.66, -12.42, 16.91], [-0.0, -13.38, 20.15], [-1.66, -12.42, 21.81], [-0.0, -13.38, 23.47], [-1.63, -12.42, 26.77], [-6.6, -13.38, 28.43], [-1.64, -12.43, 30.09], [-1.65, -10.51, 7.0], [-3.31, -9.56, 8.66], [-1.65, -10.51, 10.31], [-3.31, -9.56, 13.59], [-1.66, -10.51, 15.25], [-3.31, -9.56, 16.91], [-1.66, -10.51, 20.15], [-3.31, -9.56, 21.81], [-1.66, -10.51, 23.47], [-3.28, -9.55, 26.75], [-1.65, -10.51, 28.43], [-3.31, -9.56, 30.07], [-3.31, -7.64, 7.0], [-4.96, -6.69, 8.66], [-3.31, -7.65, 10.31], [-4.96, -6.69, 13.59], [-3.31, -7.64, 15.25], [-4.96, -6.69, 16.91], [-3.31, -7.64, 20.15], [-4.96, -6.69, 21.81], [-3.31, -7.64, 23.47], [-4.96, -6.71, 26.76], [-3.31, -7.65, 28.42], [-4.96, -6.69, 30.07], [-4.96, -10.51, 7.0], [-6.62, -9.56, 8.66], [-4.96, -10.51, 10.31], [-0.0, -9.56, 13.59], [-4.96, -10.51, 15.25], [-0.0, -9.56, 16.91], [-4.96, -10.51, 20.15], [-0.0, -9.56, 21.81], [-4.96, -10.51, 23.47], [-6.62, -9.55, 26.76], [-4.94, -10.51, 28.39], [-6.59, -9.57, 30.05], [-6.62, -7.64, 7.0], [-1.65, -6.69, 8.66], [-6.62, -7.65, 10.31], [-1.66, -6.69, 13.59], [-0.0, -7.64, 15.25], [-1.66, -6.69, 16.91], [-0.0, -7.64, 20.15], [-1.66, -6.69, 21.81], [-0.0, -7.64, 23.47], [-1.65, -6.71, 26.76], [-6.61, -7.65, 28.42], [-1.66, -6.66, 30.04], [-1.65, -4.78, 7.0], [-3.31, -3.82, 8.66], [-1.65, -4.78, 10.31], [-3.31, -3.82, 13.59], [-1.66, -4.78, 15.25], [-3.31, -3.82, 16.91], [-1.66, -4.78, 20.15], [-3.31, -3.82, 21.81], [-1.66, -4.78, 23.47], [-3.32, -3.84, 26.71], [-1.67, -4.77, 28.38], [-3.32, -3.82, 30.03], [-3.31, -1.91, 7.0], [-4.96, -0.96, 8.66], [-3.31, -1.91, 10.31], [-4.96, -0.96, 13.59], [-3.31, -1.91, 15.25], [-4.96, -0.96, 16.91], [-3.31, -1.91, 20.15], [-4.96, -0.96, 21.81], [-3.31, -1.91, 23.47], [-4.96, -0.95, 26.71], [-3.31, -1.93, 28.36], [-4.97, -1.0, 29.98], [-4.96, -4.78, 7.0], [-6.62, -3.82, 8.66], [-4.96, -4.78, 10.31], [-0.0, -3.82, 13.59], [-4.96, -4.78, 15.25], [-0.0, -3.82, 16.91], [-4.96, -4.78, 20.15], [-0.0, -3.82, 21.81], [-4.96, -4.78, 23.47], [-6.62, -3.84, 26.72], [-4.95, -4.8, 28.39], [-6.62, -3.82, 30.02], [-6.62, -1.91, 7.0], [-1.65, -0.96, 8.66], [-6.62, -1.91, 10.31], [-1.66, -0.96, 13.59], [-0.0, -1.91, 15.25], [-1.66, -0.96, 16.91], [-0.0, -1.91, 20.15], [-1.66, -0.96, 21.81], [-0.0, -1.91, 23.47], [-1.66, -0.94, 26.72], [-0.0, -1.92, 28.36], [-1.65, -0.97, 30.04], [-1.65, -16.24, 7.0], [-3.31, -15.29, 8.66], [-1.65, -16.25, 10.31], [-3.31, -15.29, 13.59], [-1.66, -16.24, 15.25], [-3.31, -15.29, 16.91], [-1.66, -16.24, 20.15], [-3.31, -15.29, 21.81], [-1.66, -16.24, 23.47], [-3.29, -15.29, 26.75], [-1.65, -16.24, 28.4], [-3.3, -15.3, 30.05], [-4.96, -16.24, 7.0], [-6.62, -15.29, 8.66], [-4.96, -16.25, 10.31], [-0.0, -15.29, 13.59], [-4.96, -16.24, 15.25], [-0.0, -15.29, 16.91], [-4.96, -16.24, 20.15], [-0.0, -15.29, 21.81], [-4.96, -16.24, 23.47], [-6.61, -15.28, 26.76], [-4.95, -16.25, 28.39], [-6.59, -15.31, 30.07], [-5.3, -10.92, 50.6], [-4.64, -14.75, 49.84], [-0.14, -15.22, 49.51], [-0.08, -13.0, 49.34], [-4.59, -12.62, 49.32], [-5.79, -9.87, 49.34], [-2.56, -11.71, 49.0], [-4.77, -8.41, 49.36], [-1.9, -14.45, 48.39], [-5.08, -10.66, 47.87], [-1.42, -12.78, 48.25], [-2.98, -9.71, 48.17], [-0.71, -9.34, 48.68], [-3.66, -15.69, 48.16], [-2.59, -7.53, 47.77], [-4.17, -13.59, 47.23], [-0.91, -12.26, 46.69], [-2.41, -9.83, 46.14], [-0.06, -10.26, 46.03], [-0.41, -7.83, 45.84], [-2.7, -7.65, 45.55], [-4.37, -13.2, 45.57], [-1.3, -15.1, 45.42], [-5.19, -11.72, 45.15], [-4.95, -9.14, 44.97], [-5.41, -14.31, 44.72], [-5.71, -7.6, 44.65], [-0.74, -13.15, 44.61], [-3.01, -12.99, 44.45], [-3.33, -10.59, 44.27], [-1.03, -10.98, 44.07], [-2.75, -8.53, 43.49], [-2.75, -15.82, 43.01], [-1.03, -13.36, 42.43], [-3.33, -13.75, 42.23], [-3.02, -11.36, 42.05], [-0.74, -11.19, 41.89], [-2.41, -8.15, 41.85], [-5.42, -10.04, 41.77], [-4.95, -15.21, 41.53], [-5.13, -12.68, 41.25], [-1.36, -9.26, 41.0], [-4.37, -11.15, 40.92], [-6.03, -8.09, 40.89], [-3.75, -7.93, 40.72], [-0.13, -14.14, 40.55], [-2.43, -14.53, 40.34], [-0.71, -12.07, 39.76], [-4.02, -10.76, 39.29], [-5.74, -8.31, 38.7], [-3.43, -8.7, 38.51], [-0.43, -14.9, 38.33], [-2.71, -14.74, 38.16], [-1.05, -11.69, 38.12], [-4.66, -13.58, 38.05], [-1.87, -10.18, 37.76], [-1.57, -7.57, 37.65], [-2.12, -12.79, 37.3], [-5.71, -14.68, 37.21], [-4.05, -11.64, 37.21], [-6.34, -11.43, 36.95], [-0.08, -9.02, 36.75], [-4.36, -9.44, 36.64], [-2.49, -15.64, 36.09], [-6.01, -14.27, 35.57], [-4.18, -11.75, 34.98], [-6.48, -12.17, 34.64], [-6.07, -9.87, 34.22], [-3.8, -9.56, 34.62], [-2.12, -15.13, 34.49], [-1.73, -8.56, 34.95], [-1.46, -13.56, 34.09], [-1.93, -10.91, 33.6], [-4.25, -7.57, 33.75], [-1.0, -9.41, 33.55], [-5.69, -15.17, 33.46], [-3.59, -14.78, 33.65], [-3.35, -12.66, 33.19], [-5.49, -13.05, 32.95], [-1.55, -8.44, 32.26], [-1.99, -2.32, 50.6], [-1.33, -6.15, 49.84], [-3.45, -6.62, 49.51], [-3.39, -4.4, 49.34], [-1.28, -4.02, 49.32], [-2.48, -1.27, 49.34], [-5.87, -3.11, 49.0], [-1.46, -17.01, 49.36], [-5.21, -5.85, 48.39], [-1.77, -2.06, 47.87], [-4.73, -4.18, 48.25], [-6.29, -1.11, 48.17], [-4.02, -0.74, 48.68], [-0.35, -7.09, 48.16], [-5.9, -16.13, 47.77], [-0.86, -4.99, 47.23], [-4.22, -3.66, 46.69], [-5.72, -1.23, 46.14], [-3.37, -1.66, 46.03], [-3.72, -16.43, 45.84], [-6.01, -16.25, 45.55], [-1.06, -4.6, 45.57], [-4.61, -6.5, 45.42], [-1.88, -3.12, 45.15], [-1.64, -0.54, 44.97], [-2.1, -5.71, 44.72], [-2.4, -16.2, 44.65], [-4.05, -4.55, 44.61], [-6.32, -4.39, 44.45], [-0.02, -1.99, 44.27], [-4.34, -2.38, 44.07], [-6.06, -17.13, 43.49], [-6.06, -7.22, 43.01], [-4.34, -4.76, 42.43], [-0.02, -5.15, 42.23], [-6.33, -2.76, 42.05], [-4.05, -2.6, 41.89], [-5.72, -16.74, 41.85], [-2.11, -1.44, 41.77], [-1.64, -6.61, 41.53], [-1.82, -4.08, 41.25], [-4.67, -0.66, 41.0], [-1.06, -2.55, 40.92], [-2.72, -16.69, 40.89], [-0.44, -16.53, 40.72], [-3.44, -5.54, 40.55], [-5.74, -5.93, 40.34], [-4.02, -3.47, 39.76], [-0.71, -2.16, 39.29], [-2.43, -16.91, 38.7], [-0.12, -0.1, 38.51], [-3.74, -6.3, 38.33], [-6.02, -6.14, 38.16], [-4.36, -3.09, 38.12], [-1.35, -4.98, 38.05], [-5.17, -1.58, 37.76], [-4.87, -16.16, 37.64], [-5.44, -4.2, 37.33], [-2.39, -6.09, 37.21], [-0.74, -3.04, 37.22], [-3.03, -2.86, 36.96], [-3.4, -0.43, 36.75], [-1.07, -0.87, 36.65], [-5.88, -7.0, 36.06], [-2.64, -5.71, 35.55], [-0.89, -3.16, 34.99], [-3.12, -3.62, 34.68], [-2.91, -1.32, 34.3], [-0.58, -0.97, 34.61], [-5.39, -6.47, 34.49], [-5.17, -17.16, 34.96], [-4.9, -4.8, 34.31], [-5.47, -2.15, 33.35], [-1.07, -16.25, 33.65], [-4.4, -0.75, 33.55], [-2.23, -6.64, 33.45], [-0.11, -6.27, 33.38], [-0.05, -4.04, 33.17], [-2.17, -4.51, 32.96], [-4.68, -16.82, 32.3]], "relaxed_positions_A": [[-3.31, -13.38, 7.0], [-4.96, -12.42, 8.66], [-3.31, -13.38, 10.31], [-4.96, -12.42, 13.59], [-3.31, -13.38, 15.25], [-4.96, -12.42, 16.91], [-3.31, -13.38, 20.15], [-4.96, -12.42, 21.81], [-3.31, -13.38, 23.47], [-4.95, -12.43, 26.72], [-3.29, -13.38, 28.37], [-4.93, -12.4, 30.02], [-6.62, -13.38, 7.0], [-1.65, -12.42, 8.66], [-6.62, -13.38, 10.31], [-1.66, -12.42, 13.59], [0.0, -13.38, 15.25], [-1.66, -12.42, 16.91], [0.0, -13.38, 20.15], [-1.66, -12.42, 21.81], [0.0, -13.38, 23.47], [-1.63, -12.42, 26.74], [-6.6, -13.38, 28.4], [-1.65, -12.43, 30.06], [-1.65, -10.51, 7.0], [-3.31, -9.56, 8.66], [-1.65, -10.51, 10.31], [-3.31, -9.56, 13.59], [-1.66, -10.51, 15.25], [-3.31, -9.56, 16.91], [-1.66, -10.51, 20.15], [-3.31, -9.56, 21.81], [-1.66, -10.51, 23.47], [-3.28, -9.55, 26.72], [-1.64, -10.51, 28.4], [-3.31, -9.56, 30.04], [-3.31, -7.64, 7.0], [-4.96, -6.69, 8.66], [-3.31, -7.65, 10.31], [-4.96, -6.69, 13.59], [-3.31, -7.64, 15.25], [-4.96, -6.69, 16.91], [-3.31, -7.64, 20.15], [-4.96, -6.69, 21.81], [-3.31, -7.64, 23.47], [-4.96, -6.71, 26.72], [-3.31, -7.65, 28.39], [-4.96, -6.68, 30.04], [-4.96, -10.51, 7.0], [-6.62, -9.56, 8.66], [-4.96, -10.51, 10.31], [0.0, -9.56, 13.59], [-4.96, -10.51, 15.25], [0.0, -9.56, 16.91], [-4.96, -10.51, 20.15], [0.0, -9.56, 21.81], [-4.96, -10.51, 23.47], [-6.62, -9.55, 26.72], [-4.95, -10.51, 28.35], [-6.59, -9.56, 30.04], [-6.62, -7.64, 7.0], [-1.65, -6.69, 8.66], [-6.62, -7.65, 10.31], [-1.66, -6.69, 13.59], [0.0, -7.64, 15.25], [-1.66, -6.69, 16.91], [0.0, -7.64, 20.15], [-1.66, -6.69, 21.81], [0.0, -7.64, 23.47], [-1.65, -6.7, 26.72], [-6.62, -7.64, 28.39], [-1.66, -6.65, 30.02], [-1.65, -4.78, 7.0], [-3.31, -3.82, 8.66], [-1.65, -4.78, 10.31], [-3.31, -3.82, 13.59], [-1.66, -4.78, 15.25], [-3.31, -3.82, 16.91], [-1.66, -4.78, 20.15], [-3.31, -3.82, 21.81], [-1.66, -4.78, 23.47], [-3.32, -3.83, 26.68], [-1.67, -4.77, 28.35], [-3.32, -3.81, 30.0], [-3.31, -1.91, 7.0], [-4.96, -0.96, 8.66], [-3.31, -1.91, 10.31], [-4.96, -0.96, 13.59], [-3.31, -1.91, 15.25], [-4.96, -0.96, 16.91], [-3.31, -1.91, 20.15], [-4.96, -0.96, 21.81], [-3.31, -1.91, 23.47], [-4.97, -0.94, 26.68], [-3.31, -1.92, 28.32], [-4.97, -0.99, 29.98], [-4.96, -4.78, 7.0], [-6.62, -3.82, 8.66], [-4.96, -4.78, 10.31], [0.0, -3.82, 13.59], [-4.96, -4.78, 15.25], [0.0, -3.82, 16.91], [-4.96, -4.78, 20.15], [0.0, -3.82, 21.81], [-4.96, -4.78, 23.47], [-6.62, -3.84, 26.69], [-4.96, -4.78, 28.35], [-6.62, -3.82, 29.99], [-6.62, -1.91, 7.0], [-1.65, -0.96, 8.66], [-6.62, -1.91, 10.31], [-1.66, -0.96, 13.59], [0.0, -1.91, 15.25], [-1.66, -0.96, 16.91], [0.0, -1.91, 20.15], [-1.66, -0.96, 21.81], [0.0, -1.91, 23.47], [-1.65, -0.93, 26.69], [-0.0, -1.91, 28.33], [-1.66, -0.98, 30.01], [-1.65, -16.24, 7.0], [-3.31, -15.29, 8.66], [-1.65, -16.25, 10.31], [-3.31, -15.29, 13.59], [-1.66, -16.24, 15.25], [-3.31, -15.29, 16.91], [-1.66, -16.24, 20.15], [-3.31, -15.29, 21.81], [-1.66, -16.24, 23.47], [-3.29, -15.29, 26.72], [-1.65, -16.24, 28.38], [-3.3, -15.29, 30.04], [-4.96, -16.24, 7.0], [-6.62, -15.29, 8.66], [-4.96, -16.25, 10.31], [0.0, -15.29, 13.59], [-4.96, -16.24, 15.25], [0.0, -15.29, 16.91], [-4.96, -16.24, 20.15], [0.0, -15.29, 21.81], [-4.96, -16.24, 23.47], [-6.61, -15.28, 26.74], [-4.95, -16.25, 28.38], [-6.6, -15.3, 30.05], [-5.3, -10.92, 50.58], [-4.65, -14.75, 49.83], [-0.14, -15.22, 49.49], [-0.08, -13.0, 49.32], [-4.59, -12.62, 49.3], [-5.79, -9.87, 49.33], [-2.56, -11.71, 48.98], [-4.78, -8.41, 49.35], [-1.9, -14.45, 48.37], [-5.08, -10.66, 47.86], [-1.42, -12.78, 48.23], [-2.99, -9.71, 48.16], [-0.72, -9.34, 48.67], [-3.66, -15.69, 48.14], [-2.59, -7.53, 47.76], [-4.17, -13.59, 47.22], [-0.91, -12.26, 46.67], [-2.42, -9.83, 46.13], [-0.06, -10.26, 46.01], [-0.42, -7.83, 45.83], [-2.7, -7.65, 45.54], [-4.37, -13.2, 45.56], [-1.31, -15.1, 45.41], [-5.19, -11.72, 45.14], [-4.95, -9.14, 44.96], [-5.41, -14.31, 44.71], [-5.71, -7.6, 44.64], [-0.74, -13.15, 44.6], [-3.02, -12.99, 44.44], [-3.33, -10.59, 44.26], [-1.03, -10.98, 44.06], [-2.75, -8.53, 43.47], [-2.75, -15.82, 43.0], [-1.03, -13.36, 42.42], [-3.34, -13.75, 42.22], [-3.02, -11.36, 42.04], [-0.75, -11.19, 41.87], [-2.41, -8.15, 41.83], [-5.42, -10.04, 41.76], [-4.95, -15.21, 41.51], [-5.13, -12.68, 41.23], [-1.36, -9.26, 40.98], [-4.37, -11.15, 40.91], [-6.03, -8.09, 40.87], [-3.76, -7.93, 40.71], [-0.13, -14.14, 40.53], [-2.43, -14.53, 40.33], [-0.71, -12.07, 39.75], [-4.02, -10.76, 39.27], [-5.74, -8.31, 38.69], [-3.44, -8.7, 38.49], [-0.44, -14.9, 38.31], [-2.72, -14.74, 38.15], [-1.05, -11.69, 38.11], [-4.66, -13.58, 38.03], [-1.87, -10.18, 37.75], [-1.57, -7.57, 37.63], [-2.12, -12.8, 37.29], [-5.71, -14.68, 37.2], [-4.06, -11.64, 37.2], [-6.34, -11.43, 36.94], [-0.08, -9.02, 36.74], [-4.36, -9.45, 36.63], [-2.49, -15.65, 36.07], [-6.0, -14.26, 35.56], [-4.19, -11.75, 34.97], [-6.48, -12.17, 34.64], [-6.07, -9.88, 34.2], [-3.8, -9.56, 34.61], [-2.11, -15.13, 34.47], [-1.73, -8.56, 34.93], [-1.46, -13.55, 34.08], [-1.93, -10.91, 33.58], [-4.24, -7.57, 33.74], [-1.01, -9.41, 33.53], [-5.69, -15.17, 33.45], [-3.59, -14.79, 33.63], [-3.35, -12.66, 33.19], [-5.49, -13.04, 32.93], [-1.56, -8.44, 32.23], [-1.99, -2.32, 50.58], [-1.34, -6.15, 49.83], [-3.45, -6.62, 49.49], [-3.39, -4.4, 49.32], [-1.28, -4.02, 49.3], [-2.48, -1.27, 49.33], [-5.87, -3.11, 48.98], [-1.47, -17.01, 49.35], [-5.21, -5.85, 48.37], [-1.77, -2.06, 47.86], [-4.73, -4.18, 48.23], [-6.3, -1.11, 48.16], [-4.03, -0.74, 48.67], [-0.35, -7.09, 48.14], [-5.9, -16.13, 47.76], [-0.86, -4.99, 47.22], [-4.22, -3.66, 46.67], [-5.73, -1.23, 46.13], [-3.37, -1.66, 46.01], [-3.73, -16.43, 45.83], [-6.01, -16.25, 45.54], [-1.06, -4.6, 45.56], [-4.62, -6.5, 45.41], [-1.88, -3.12, 45.14], [-1.64, -0.54, 44.96], [-2.1, -5.71, 44.71], [-2.4, -16.2, 44.64], [-4.05, -4.55, 44.6], [-6.33, -4.39, 44.44], [-0.02, -1.99, 44.26], [-4.34, -2.38, 44.06], [-6.06, -17.13, 43.47], [-6.06, -7.22, 43.0], [-4.34, -4.76, 42.42], [-0.03, -5.15, 42.22], [-6.33, -2.76, 42.04], [-4.06, -2.6, 41.87], [-5.72, -16.74, 41.83], [-2.11, -1.44, 41.76], [-1.64, -6.61, 41.51], [-1.82, -4.08, 41.23], [-4.67, -0.66, 40.98], [-1.06, -2.55, 40.91], [-2.72, -16.69, 40.87], [-0.45, -16.53, 40.71], [-3.44, -5.54, 40.53], [-5.74, -5.93, 40.33], [-4.02, -3.47, 39.75], [-0.71, -2.16, 39.27], [-2.43, -16.91, 38.69], [-0.13, -0.1, 38.49], [-3.75, -6.3, 38.31], [-6.03, -6.14, 38.15], [-4.36, -3.09, 38.11], [-1.35, -4.98, 38.03], [-5.17, -1.57, 37.75], [-4.87, -16.16, 37.61], [-5.44, -4.2, 37.32], [-2.39, -6.09, 37.2], [-0.74, -3.04, 37.21], [-3.03, -2.85, 36.95], [-3.4, -0.44, 36.74], [-1.07, -0.87, 36.64], [-5.88, -7.01, 36.04], [-2.62, -5.7, 35.54], [-0.89, -3.16, 34.98], [-3.12, -3.61, 34.68], [-2.91, -1.32, 34.27], [-0.58, -0.97, 34.6], [-5.39, -6.48, 34.47], [-5.17, -17.17, 34.94], [-4.88, -4.81, 34.29], [-5.47, -2.15, 33.33], [-1.06, -16.25, 33.64], [-4.4, -0.75, 33.53], [-2.23, -6.64, 33.45], [-0.11, -6.28, 33.38], [-0.04, -4.04, 33.17], [-2.17, -4.51, 32.94], [-4.69, -16.82, 32.28]], "largest_force_eV_per_A": 0.065}, "notes_on_the_results": {"warnings": ["In the slab of Y₂GeO₅, the elements' potentials have shifted from the bulk's by amounts that differ by 0.39 eV, and their mean places its edges.", "The joined cell has rearranged, moving an atom of O in Y₂GeO₅ by 1.3 Å, and another search could end elsewhere.", "Alone, the slab of Y₂GeO₅ has rearranged, moving an atom of O by 1.2 Å, much as in the joined cell. Its bare levels are that slab's, and the work is measured against it.", "In the joined cell, through much of the slab of Y₂GeO₅, some distances between neighbours have changed by about 0.4 Å beyond any strain, so it may no longer have the structure that is named."]}, "run_times": ["structure search with the learned potential PET-MAD and D3 (304 atoms): 564 s on 16 vCPUs (Intel Xeon).", "r²SCAN+rVV10 potentials and edges of a bulk crystal in our DFT code, 2 runs (6 to 32 atoms): 5 to 24 s each on 16 vCPUs (AMD EPYC, Intel Xeon).", "HSE06 band edges of a bulk crystal in our DFT code (6 atoms): 9 s on 16 vCPUs (AMD EPYC).", "HSE06 band edges of a bulk crystal in our DFT code (32 atoms): 8 s on 60 vCPUs (AMD EPYC).", "r²SCAN+rVV10 relaxation of a slab in our DFT code (304 atoms): 1,762 s on 60 vCPUs (AMD EPYC).", "r²SCAN+rVV10 single point of a slab in our DFT code (304 atoms): 519 s on 60 vCPUs (AMD EPYC).", "r²SCAN+rVV10 relaxation of a slab in our DFT code, 2 runs (144 to 160 atoms): 236 to 488 s each on 16 vCPUs (AMD EPYC).", "r²SCAN+rVV10 single point of a slab in our DFT code, 2 runs (144 to 160 atoms): 145 to 200 s each on 16 vCPUs (AMD EPYC)."]}